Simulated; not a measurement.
{"formula": "Na3RaAs2", "space_group": "Immm", "property": "effective masses", "method": {"name": "r²SCAN+rVV10 without spin–orbit coupling or phonons, as the bare bands' conductivity masses, averaged over each edge's carriers at 300 K", "program": "The DFT code and BoltzTraP2 26.3.1", "known_error": "In our tests against HSE06 with spin–orbit coupling, r²SCAN's mean masses were 8% off for the electrons of 12 semiconductors and 13% off for the holes of nine, which were mostly too light."}, "notes": ["A carrier's mass is the harmonic mean over directions.", "The distance to the next band is the least at one k-point, among the states within 0.1 eV of the edge.", "Spin–orbit coupling on its heavy atoms can change the masses markedly.", "Coordinates of k are in the reciprocal axes of the conventional cell.", "The remaining notes are on the crystal's structure and ground state.", "Nearly all the compounds of Ra from which the hull is built are copies of like elements' compounds, so a missing competing phase is likelier than usual.", "The gap in r²SCAN+rVV10 is typically 20 to 30% too narrow, by our tests."], "caution": "Some of these results are doubtful; see the notes after them.", "values": {"electron_mass_mₑ": 0.36, "electron_masses_by_direction_mₑ": {"along c": 0.23, "along a": 0.33, "along b": 1.0}, "electron_density_of_states_mass_mₑ": 0.59, "effective_density_of_conduction_states_at_300_K_per_cm3": 1.1e+19, "conduction_bottom_at": "near k = (0, 0.25, 0)", "distance_to_the_next_conduction_band_eV": 0.62, "hole_mass_mₑ": 0.95, "hole_masses_by_direction_mₑ": {"along a": 0.54, "along b": 1.1, "along c": 2.4}, "hole_density_of_states_mass_mₑ": 2.3, "effective_density_of_valence_states_at_300_K_per_cm3": 8.5e+19, "valence_top_at": "near k = (0, 0.39, 0)", "distance_to_the_next_valence_band_eV": 0.0}, "structure": {"cell": {"a": 4.839, "b": 8.993, "c": 15.418}, "sites": [["Na", "4g", 0, 0.34, 0], ["Na", "8l", 0, 0.1831, 0.341], ["Ra", "4i", 0, 0, 0.1391], ["As", "4h", 0, 0.3612, 0.5], ["As", "4j", 0.5, 0, 0.3124]], "relaxed_in": "r²SCAN+rVV10", "starting_structure": "a guess, made by putting other elements into another crystal's structure, with its cell estimated from like compounds, by learned potentials and a fit to DFT's volumes"}, "ground_state": {"method": "r²SCAN+rVV10", "program": "dft", "energy_above_hull_meV_per_atom": 40, "magnetic_order": "none"}, "notes_on_the_results": {"notes": ["HSE06 puts the valence top at zone-boundary point k = (0, 0, 1), so the holes' masses may differ from these."]}, "run_times": {"this_property": ["r²SCAN+rVV10 single point with band energies, 6 runs (12 atoms, 45 k-points): from 15 s (bands at 199 k-points) to 57 s (bands at 320 k-points) on 16 vCPUs, summing to 3.1 min.", "r²SCAN+rVV10 single point with band energies (12 atoms, 45 k-points, bands at 2 k-points): 69 s on 4 vCPUs (Intel Xeon).", "BoltzTraP2, band interpolation and Boltzmann transport (12 atoms, 7 bands, 718 irreducible k-points): 16 s on 4 vCPUs (AMD EPYC).", "Together these used 56 vCPU-minutes."]}}